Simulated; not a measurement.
{"material": "P2₁2₁2₁ BaGeO₃(001) on I4/mmm Bi₂O₂Te(112)", "family": "junctions of semiconductors and insulators", "design": {"substrate": "Bi2O2Te", "film": "BaGeO3", "fit": 1}, "method": "One abrupt interface between two stoichiometric slabs in vacuum, at 0 K, with the film strained to the substrate. Indices are on the axes of each space group's standard setting. Each crystal was relaxed beforehand in r²SCAN+rVV10 in VASP. The learned potential PET-MAD ranked its faces and endings, and with D3 chose the arrangement, and but for magnetic metals and some other magnets set the film's thinning and inner displacements and each slab's far face, which DFT holds as they are. r²SCAN+rVV10 in our DFT code (PAW, 480 eV, dipole correction) relaxed up to 6 Å on each side of the interface, and the same atoms of each slab alone, for up to three pairs of endings. The values are those of the pair with the highest work of separation less the cost of its two cuts, which is the potential's less what the bare slabs gain in DFT. Band edges are those of the unstrained bulk crystals in HSE06, plus any spin–orbit shift, lined up by the atoms' potentials in each slab's middle, and followed to the interface along any field there. The spin–orbit shifts of Bi₂O₂Te are HSE06's own, on that build. They're how far the whole zone's edges move, against the mean potential, when the coupling is turned on. The spin–orbit shifts of BaGeO₃ are from r²SCAN in VASP.", "check_against_measurements": {"summary": "The valence offsets were compared with published measurements on 103 pairs, whatever face was measured, and the conduction offsets on 40, many of them derived from measured gaps. They were 0.91 and 0.93 eV off (root mean square). Half of the valence offsets were within 0.38 eV, but 19 missed by over 1 eV, and the worst by 3.9 eV. Sorted afterwards, those with a face that is said to be made neutral by a partly filled plane, or with a warning of a field, did no better than predicting no change, and those with a gap of over 6 eV were about 1.2 eV off. The work and the dipole are unchecked. About a fifth of the library was added after this comparison: most of its magnets, ordered alloys and semimetals, every crystal of over 24 atoms, and those with Pr, Nd or a noble gas.", "properties": {"valence offset": {"bar": "missed, with a mean error in a change of 0.92 eV, against a bar of 0.35 and 1.76 for predicting no change", "least_change_taken_as_resolved": "0.95 eV"}, "conduction offset": {"bar": "missed, with a mean error in a change of 0.70 eV, against a bar of 0.35 and 1.42 for predicting no change", "least_change_taken_as_resolved": "0.95 eV"}}}, "known_limit": "Our DFT code often warns that a k-mesh, which is shifted off Γ, lacks the crystal's symmetry. For 107 bulk crystals with that warning, the HSE06 gaps were within 0.1 eV of VASP's. Its effect on the slabs is untested.", "warnings": ["Nothing tests how far the two crystals would react in time, or whether this interface could be grown. Other faces, endings or oxygen contents can give very different values."], "caution": "Some of these results are doubtful; see the notes after them.", "substrate": {"formula": "Bi2O2Te", "space_group": "I4/mmm", "lattice_lengths_A": [3.98, 3.98, 12.696], "face": "(112)", "cells_in_the_ending": 1, "outer_planes_before_relaxing": "Bi, O₂Te at 0.8 Å, Bi at 1.6 Å, Bi at 2.6 Å", "on_the_relaxed_bare_face": "each element's outermost atom lies at a depth of 0.0 Å for Bi, 0.3 Å for Te and 0.5 Å for O", "hse06_gap_eV": 0.1, "r2scan_rvv10_gap_without_spin_orbit_coupling_eV": 0.18, "spin_orbit_coupling_included": true, "bare_ionisation_energy_eV": 4.63, "bare_electron_affinity_eV": 4.53}, "film": {"formula": "BaGeO3", "space_group": "P2_12_12_1", "lattice_lengths_A": [4.594, 5.7, 12.793], "face": "(001)", "cells_in_the_ending": 1, "outer_planes_before_relaxing": "O, Ba at 0.5 Å, GeO at 1.2 Å, O at 1.6 Å", "on_the_relaxed_bare_face": "each element's outermost atom lies at a depth of 0.0 Å for O, 0.4 Å for Ba and 1.2 Å for Ge", "note": "The lattice lengths are the unstrained crystal's, and the bare levels the strained film's.", "hse06_gap_eV": 5.5, "r2scan_rvv10_gap_without_spin_orbit_coupling_eV": 4.32, "spin_orbit_coupling_included": true, "bare_ionisation_energy_eV": 6.65, "bare_electron_affinity_eV": 1.15}, "fit": "3 cells of BaGeO₃(001) on 2 of Bi₂O₂Te(112), with [010] along [1-10], in 78.2 Å² and 180 atoms; the film is strained by +0.8% and −1.3% in the plane and +0.5% along its normal", "values": {"valence_offset_eV": -3.46, "conduction_offset_eV": 1.95, "work_of_separation_J_per_m2": 0.7, "shortest_distance_across_A": 2.34, "interface_dipole_eV": -1.45, "alignment": "straddling (type I), with the lower conduction edge in Bi₂O₂Te and the higher valence edge in Bi₂O₂Te"}, "standard_errors": {}, "definitions": {"valence_offset_eV": "The film's valence edge less the substrate's.", "conduction_offset_eV": "The film's conduction edge less the substrate's.", "work_of_separation_J_per_m2": "The energy to part the interface into two relaxed slabs, with the film still strained.", "shortest_distance_across_A": "The shortest distance between an atom of the substrate and one of the film.", "interface_dipole_eV": "How far joining raises the film's levels against the substrate's, from where a common vacuum level puts them."}, "search": ["the learned potential PET-MAD, with D3's dispersion, relaxed 32 placings, and has a work of separation of 0.77 J/m² for this one", "Bi₂O₂Te ends, before relaxing and in one cell of its face, in Bi, O₂Te at 0.8 Å, Bi at 1.6 Å, Bi at 2.6 Å", "BaGeO₃ ends, before relaxing and in one cell of its face, in O, Ba at 0.5 Å, GeO at 1.2 Å, O at 1.6 Å", "BaGeO₃ is chiral, and the search may have laid it in either hand"], "other_endings": [], "bonding": "shortest distance across 2.34 Å (O–Bi, the film's atom first); contacts within 1.17 times their covalent radii and 0.7 Å of both atoms' shortest: O–Bi 1.3 per nm² at 2.34 Å, Ba–O 3.8 per nm² at 2.87–3.25 Å, Ba–Te 2.6 per nm² at 3.30–3.48 Å", "structure": {"cell_A": [[5.628, 0.0, 0.0], [0.0, 13.888, 0.0], [0.0, 0.0, 53.76]], "symbols": "Bi O O Te Bi Bi O O Te Bi Bi O O Te Bi Bi O O Te Bi Bi O O Te Bi Bi O O Te Bi Bi O O Te Bi Bi O O Te Bi Bi O O Te Bi Bi O O Te Bi Bi O O Te Bi Bi O O Te Bi Bi O O Te Bi Bi O O Te Bi Bi O O Te Bi Bi O O Te Bi Bi O O Te Bi Bi O O Te Bi O Ba O Ge O O Ge O Ba O O Ba O Ge O O Ge O Ba O O Ba O Ge O O Ge O Ba O O Ba O Ge O O Ge O Ba O O Ba O Ge O O Ge O Ba O O Ba O Ge O O Ge O Ba O O Ba O Ge O O Ge O Ba O O Ba O Ge O O Ge O Ba O O Ba O Ge O O Ge O Ba O", "substrate_atoms": 90, "positions_from_the_learned_potential_A": [[2.81, 0.49, 6.63], [4.14, 5.73, 7.06], [1.48, 5.73, 7.06], [5.62, 2.13, 6.88], [2.81, 4.11, 7.76], [5.63, 6.27, 8.59], [1.43, 4.5, 9.53], [4.2, 4.5, 9.52], [2.81, 1.05, 9.51], [5.63, 2.87, 10.25], [2.81, 5.06, 11.3], [4.22, 3.37, 12.09], [1.41, 3.37, 12.09], [0.0, 6.84, 12.09], [2.81, 1.68, 12.88], [0.0, 3.92, 13.87], [1.41, 2.23, 14.66], [4.22, 2.23, 14.66], [2.81, 5.7, 14.66], [5.63, 0.54, 15.45], [2.81, 2.78, 16.44], [4.22, 1.09, 17.23], [1.41, 1.09, 17.23], [0.0, 4.56, 17.23], [2.81, 6.34, 18.02], [0.0, 1.64, 19.02], [1.41, 6.89, 19.8], [4.22, 6.89, 19.8], [2.81, 3.42, 19.8], [5.63, 5.2, 20.59], [2.81, 0.5, 21.59], [4.22, 5.75, 22.38], [1.41, 5.75, 22.38], [0.0, 2.28, 22.38], [2.82, 4.03, 23.11], [0.01, 6.33, 24.13], [1.43, 4.62, 24.91], [4.22, 4.61, 24.91], [2.81, 1.14, 24.88], [0.02, 2.94, 25.78], [2.85, 5.07, 26.61], [4.18, 3.47, 27.43], [1.46, 3.49, 27.43], [5.61, 13.86, 27.46], [2.83, 1.85, 27.88], [2.81, 7.43, 6.63], [4.14, 12.68, 7.06], [1.48, 12.68, 7.06], [5.62, 9.07, 6.88], [2.81, 11.05, 7.76], [5.63, 13.21, 8.59], [1.43, 11.44, 9.53], [4.2, 11.44, 9.52], [2.81, 7.99, 9.51], [5.63, 9.81, 10.25], [2.81, 12.01, 11.3], [4.22, 10.31, 12.09], [1.41, 10.31, 12.09], [0.0, 13.79, 12.09], [2.81, 8.62, 12.88], [0.0, 10.87, 13.87], [1.41, 9.17, 14.66], [4.22, 9.17, 14.66], [2.81, 12.65, 14.66], [5.63, 7.48, 15.45], [2.81, 9.73, 16.44], [4.22, 8.03, 17.23], [1.41, 8.03, 17.23], [0.0, 11.51, 17.23], [2.81, 13.28, 18.02], [0.0, 8.59, 19.02], [1.41, 13.84, 19.8], [4.22, 13.84, 19.8], [2.81, 10.37, 19.8], [5.63, 12.14, 20.59], [2.81, 7.45, 21.59], [4.22, 12.7, 22.38], [1.41, 12.7, 22.38], [0.0, 9.22, 22.38], [2.83, 11.1, 23.31], [0.0, 13.21, 24.24], [1.4, 11.6, 25.03], [4.24, 11.59, 25.05], [2.81, 8.07, 24.83], [0.04, 10.0, 25.83], [2.83, 11.92, 27.34], [4.24, 10.26, 27.67], [1.5, 10.22, 27.59], [0.01, 6.9, 27.48], [2.96, 8.43, 27.76], [4.2, 0.35, 47.13], [0.04, 2.59, 46.72], [1.28, 0.35, 46.17], [2.97, 0.05, 46.0], [2.98, 2.88, 45.66], [3.42, 0.56, 44.3], [3.54, 2.35, 44.03], [5.24, 2.64, 43.96], [0.79, 0.27, 43.23], [2.48, 2.69, 42.72], [5.28, 0.4, 40.85], [3.6, 2.85, 40.36], [2.42, 0.49, 39.7], [0.73, 0.76, 39.55], [0.65, 2.54, 39.23], [0.2, 0.22, 37.91], [0.1, 3.06, 37.59], [4.04, 2.73, 37.45], [2.86, 0.5, 36.78], [1.18, 2.78, 36.29], [4.01, 0.23, 34.4], [0.0, 2.65, 33.99], [1.2, 0.38, 33.35], [2.87, 13.89, 33.14], [2.96, 2.9, 32.86], [3.44, 0.59, 31.53], [3.54, 2.37, 31.26], [5.23, 2.66, 31.12], [0.7, 0.23, 30.66], [2.41, 2.68, 29.99], [4.2, 4.98, 47.13], [0.04, 7.22, 46.72], [1.28, 4.98, 46.17], [2.97, 4.68, 46.0], [2.98, 7.51, 45.66], [3.42, 5.19, 44.3], [3.54, 6.98, 44.03], [5.24, 7.27, 43.96], [0.79, 4.9, 43.23], [2.48, 7.32, 42.72], [5.28, 5.03, 40.85], [3.6, 7.48, 40.36], [2.42, 5.12, 39.7], [0.73, 5.39, 39.55], [0.65, 7.17, 39.23], [0.2, 4.85, 37.91], [0.1, 7.69, 37.59], [4.04, 7.36, 37.45], [2.86, 5.13, 36.78], [1.18, 7.41, 36.29], [3.92, 5.05, 34.37], [5.62, 7.24, 33.91], [1.13, 4.98, 33.19], [2.83, 4.7, 33.09], [2.94, 7.54, 32.77], [3.36, 5.19, 31.43], [3.5, 6.97, 31.16], [5.19, 7.26, 31.08], [0.69, 4.86, 30.21], [2.39, 7.34, 29.9], [4.2, 9.61, 47.13], [0.04, 11.85, 46.72], [1.28, 9.61, 46.17], [2.97, 9.31, 46.0], [2.98, 12.14, 45.66], [3.42, 9.82, 44.3], [3.54, 11.6, 44.03], [5.24, 11.9, 43.96], [0.79, 9.53, 43.23], [2.48, 11.95, 42.72], [5.28, 9.66, 40.85], [3.6, 12.1, 40.36], [2.42, 9.75, 39.7], [0.73, 10.01, 39.55], [0.65, 11.8, 39.23], [0.2, 9.48, 37.91], [0.1, 12.32, 37.59], [4.04, 11.99, 37.45], [2.86, 9.76, 36.78], [1.18, 12.04, 36.29], [3.83, 9.73, 34.28], [5.61, 11.8, 33.97], [1.08, 9.59, 33.07], [2.78, 9.33, 32.98], [2.79, 12.15, 32.63], [3.28, 9.86, 31.3], [3.48, 11.64, 31.05], [5.18, 11.88, 31.1], [0.52, 9.54, 30.2], [2.51, 12.09, 29.68]], "relaxed_positions_A": [[2.81, 0.49, 6.63], [4.14, 5.73, 7.06], [1.48, 5.73, 7.06], [5.62, 2.13, 6.88], [2.81, 4.11, 7.76], [5.63, 6.27, 8.59], [1.43, 4.5, 9.53], [4.2, 4.5, 9.52], [2.81, 1.05, 9.51], [5.63, 2.87, 10.25], [2.81, 5.06, 11.3], [4.22, 3.37, 12.09], [1.41, 3.37, 12.09], [0.0, 6.84, 12.09], [2.81, 1.68, 12.88], [0.0, 3.92, 13.87], [1.41, 2.23, 14.66], [4.22, 2.23, 14.66], [2.81, 5.7, 14.66], [5.63, 0.54, 15.45], [2.81, 2.78, 16.44], [4.22, 1.09, 17.23], [1.41, 1.09, 17.23], [0.0, 4.56, 17.23], [2.81, 6.34, 18.02], [0.0, 1.64, 19.02], [1.41, 6.89, 19.8], [4.22, 6.89, 19.8], [2.81, 3.42, 19.8], [5.63, 5.2, 20.59], [2.81, 0.5, 21.59], [4.22, 5.75, 22.38], [1.41, 5.75, 22.38], [0.0, 2.28, 22.38], [2.81, 4.04, 23.1], [0.0, 6.33, 24.13], [1.43, 4.62, 24.92], [4.21, 4.61, 24.91], [2.8, 1.15, 24.89], [0.02, 2.94, 25.78], [2.84, 5.07, 26.61], [4.17, 3.46, 27.43], [1.46, 3.48, 27.44], [5.6, 13.89, 27.45], [2.82, 1.83, 27.88], [2.81, 7.43, 6.63], [4.14, 12.68, 7.06], [1.48, 12.68, 7.06], [5.62, 9.07, 6.88], [2.81, 11.05, 7.76], [5.63, 13.21, 8.59], [1.43, 11.44, 9.53], [4.2, 11.44, 9.52], [2.81, 7.99, 9.51], [5.63, 9.81, 10.25], [2.81, 12.01, 11.3], [4.22, 10.31, 12.09], [1.41, 10.31, 12.09], [0.0, 13.79, 12.09], [2.81, 8.62, 12.88], [0.0, 10.87, 13.87], [1.41, 9.17, 14.66], [4.22, 9.17, 14.66], [2.81, 12.65, 14.66], [5.63, 7.48, 15.45], [2.81, 9.73, 16.44], [4.22, 8.03, 17.23], [1.41, 8.03, 17.23], [0.0, 11.51, 17.23], [2.81, 13.28, 18.02], [0.0, 8.59, 19.02], [1.41, 13.84, 19.8], [4.22, 13.84, 19.8], [2.81, 10.37, 19.8], [5.63, 12.14, 20.59], [2.81, 7.45, 21.59], [4.22, 12.7, 22.38], [1.41, 12.7, 22.38], [0.0, 9.22, 22.38], [2.82, 11.1, 23.29], [0.0, 13.23, 24.24], [1.41, 11.6, 25.05], [4.22, 11.59, 25.06], [2.81, 8.08, 24.84], [0.04, 9.98, 25.82], [2.83, 11.9, 27.21], [4.24, 10.27, 27.63], [1.49, 10.22, 27.55], [-0.0, 6.9, 27.47], [2.95, 8.43, 27.76], [4.2, 0.36, 47.12], [0.04, 2.6, 46.71], [1.28, 0.36, 46.16], [2.97, 0.07, 45.98], [2.99, 2.9, 45.65], [3.42, 0.58, 44.29], [3.54, 2.36, 44.02], [5.24, 2.66, 43.95], [0.79, 0.28, 43.22], [2.48, 2.7, 42.71], [5.29, 0.42, 40.84], [3.6, 2.86, 40.35], [2.43, 0.5, 39.69], [0.73, 0.77, 39.54], [0.65, 2.55, 39.22], [0.2, 0.23, 37.9], [0.1, 3.08, 37.58], [4.04, 2.75, 37.44], [2.86, 0.51, 36.77], [1.18, 2.79, 36.28], [4.01, 0.23, 34.42], [0.01, 2.64, 33.97], [1.21, 0.37, 33.39], [2.87, 13.88, 33.16], [2.97, 2.9, 32.89], [3.45, 0.58, 31.56], [3.55, 2.37, 31.28], [5.23, 2.65, 31.14], [0.71, 0.22, 30.66], [2.41, 2.68, 30.02], [4.2, 4.99, 47.12], [0.04, 7.23, 46.71], [1.28, 4.99, 46.16], [2.97, 4.7, 45.98], [2.99, 7.53, 45.65], [3.42, 5.21, 44.29], [3.54, 6.99, 44.02], [5.24, 7.29, 43.95], [0.79, 4.91, 43.22], [2.48, 7.33, 42.71], [5.29, 5.05, 40.84], [3.6, 7.49, 40.35], [2.43, 5.13, 39.69], [0.73, 5.4, 39.54], [0.65, 7.18, 39.22], [0.2, 4.86, 37.9], [0.1, 7.71, 37.58], [4.04, 7.38, 37.44], [2.86, 5.14, 36.77], [1.18, 7.42, 36.28], [3.94, 5.04, 34.39], [5.62, 7.24, 33.88], [1.15, 4.97, 33.24], [2.84, 4.7, 33.12], [2.94, 7.54, 32.78], [3.37, 5.18, 31.47], [3.5, 6.97, 31.16], [5.19, 7.28, 31.09], [0.7, 4.85, 30.2], [2.36, 7.29, 29.92], [4.2, 9.62, 47.12], [0.04, 11.86, 46.71], [1.28, 9.62, 46.16], [2.97, 9.33, 45.98], [2.99, 12.16, 45.65], [3.42, 9.84, 44.29], [3.54, 11.62, 44.02], [5.24, 11.92, 43.95], [0.79, 9.54, 43.22], [2.48, 11.96, 42.71], [5.29, 9.68, 40.84], [3.6, 12.12, 40.35], [2.43, 9.76, 39.69], [0.73, 10.03, 39.54], [0.65, 11.81, 39.22], [0.2, 9.49, 37.9], [0.1, 12.34, 37.58], [4.04, 12.01, 37.44], [2.86, 9.77, 36.77], [1.18, 12.05, 36.28], [3.84, 9.71, 34.3], [5.6, 11.8, 33.94], [1.08, 9.59, 33.11], [2.78, 9.33, 32.99], [2.8, 12.14, 32.66], [3.27, 9.85, 31.32], [3.46, 11.64, 31.05], [5.17, 11.87, 31.13], [0.53, 9.57, 30.17], [2.49, 12.08, 29.7]], "largest_force_eV_per_A": 0.028}, "notes_on_the_results": {"warnings": ["Spin–orbit coupling may close or invert Bi₂O₂Te's gap, so its edges may be out by a few tenths of an eV.", "The comparison with measurements had no search of the whole zone, and took every spin–orbit shift from r²SCAN, so it doesn't test how the edges of Bi₂O₂Te are found here."]}, "run_times": ["structure search with the learned potential PET-MAD and D3 (180 atoms): 425 s on 16 vCPUs (AMD EPYC).", "r²SCAN+rVV10 potentials and edges of a bulk crystal in our DFT code, 2 runs (5 to 20 atoms): 5 to 19 s each on 16 vCPUs (AMD EPYC, Intel Xeon).", "HSE06 band edges of a bulk crystal in our DFT code (5 atoms): 6 s on 16 vCPUs (AMD EPYC).", "HSE06 band edges of a bulk crystal in our DFT code (20 atoms): 12 s on 60 vCPUs (AMD EPYC).", "r²SCAN+rVV10 relaxation of a slab in our DFT code, 3 runs (90 to 180 atoms): 106 to 1,341 s each on 16 vCPUs (AMD EPYC, Intel Xeon).", "r²SCAN+rVV10 single point of a slab in our DFT code, 3 runs (90 to 180 atoms): 56 to 337 s each on 16 vCPUs (AMD EPYC).", "HSE06 band edges of Bi₂O₂Te, at listed points and over the zone, in our DFT code (5 atoms): 12 s on 16 vCPUs (AMD EPYC).", "HSE06 band edges of Bi₂O₂Te over the zone, without and with spin–orbit coupling, each started from r²SCAN, in our DFT code (5 atoms): 234 s on 16 vCPUs (Intel Xeon).", "HSE06 band edges of BaGeO₃, at listed points and over the zone, in our DFT code (20 atoms): 22 s on 16 vCPUs (AMD EPYC)."]}